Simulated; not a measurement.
{"material": "Cmcm CaPtO₃(110) on Cmc2₁ Si₂N₂O(110)", "family": "junctions of semiconductors and insulators", "design": {"substrate": "Si2N2O", "film": "CaPtO3", "fit": 1}, "method": "One abrupt interface between two stoichiometric slabs in vacuum, at 0 K, with the film strained to the substrate. Indices are on the axes of each space group's standard setting. Each crystal was relaxed beforehand in r²SCAN+rVV10 in VASP. The learned potential PET-MAD ranked its faces and endings, and with D3 chose the arrangement, and but for magnetic metals and some other magnets set the film's thinning and inner displacements and each slab's far face, which DFT holds as they are. r²SCAN+rVV10 in our DFT code (PAW, 480 eV, dipole correction) relaxed up to 6 Å on each side of the interface, and the same atoms of each slab alone, for up to three pairs of endings. The values are those of the pair with the highest work of separation less the cost of its two cuts, which is the potential's less what the bare slabs gain in DFT. Band edges are those of the unstrained bulk crystals in HSE06, plus any spin–orbit shift from r²SCAN in VASP, lined up by the atoms' potentials in each slab's middle, and followed to the interface along any field there.", "check_against_measurements": {"summary": "The valence offsets were compared with published measurements on 103 pairs, whatever face was measured, and the conduction offsets on 40, many of them derived from measured gaps. They were 0.91 and 0.93 eV off (root mean square). Half of the valence offsets were within 0.38 eV, but 19 missed by over 1 eV, and the worst by 3.9 eV. Sorted afterwards, those with a face that is said to be made neutral by a partly filled plane, or with a warning of a field, did no better than predicting no change, and those with a gap of over 6 eV were about 1.2 eV off. The work and the dipole are unchecked. About a fifth of the library was added after this comparison: most of its magnets, ordered alloys and semimetals, every crystal of over 24 atoms, and those with Pr, Nd or a noble gas.", "properties": {"valence offset": {"bar": "missed, with a mean error in a change of 0.92 eV, against a bar of 0.35 and 1.76 for predicting no change", "least_change_taken_as_resolved": "0.95 eV"}, "conduction offset": {"bar": "missed, with a mean error in a change of 0.70 eV, against a bar of 0.35 and 1.42 for predicting no change", "least_change_taken_as_resolved": "0.95 eV"}}}, "known_limit": "Our DFT code often warns that a k-mesh, which is shifted off Γ, lacks the crystal's symmetry. For 107 bulk crystals with that warning, the HSE06 gaps were within 0.1 eV of VASP's. Its effect on the slabs is untested.", "warnings": ["Nothing tests how far the two crystals would react in time, or whether this interface could be grown. Other faces, endings or oxygen contents can give very different values."], "caution": "Some of these results are doubtful; see the notes after them.", "substrate": {"formula": "Si2N2O", "space_group": "Cmc2_1", "lattice_lengths_A": [8.874, 5.489, 4.849], "face": "(110)", "cells_in_the_ending": 1, "outer_planes_before_relaxing": "SiN, O at 0.6 Å, N at 1.2 Å, Si₂ at 1.6 Å", "on_the_relaxed_bare_face": "each element's outermost atom lies at a depth of 0.0 Å for N, 0.4 Å for Si and 0.5 Å for O", "hse06_gap_eV": 6.65, "r2scan_rvv10_gap_without_spin_orbit_coupling_eV": 5.54, "spin_orbit_coupling_included": false, "bare_ionisation_energy_eV": 7.83, "bare_electron_affinity_eV": 1.18}, "film": {"formula": "CaPtO3", "space_group": "Cmcm", "lattice_lengths_A": [3.142, 9.849, 7.357], "face": "(110)", "cells_in_the_ending": 1, "outer_planes_before_relaxing": "O₂, Ca at 0.4 Å, Pt₂O at 1.0 Å, O at 1.4 Å", "on_the_relaxed_bare_face": "each element's outermost atom lies at a depth of 0.0 Å for O, 0.4 Å for Ca and 1.1 Å for Pt", "note": "The lattice lengths are the unstrained crystal's, and the bare levels the strained film's.", "hse06_gap_eV": 3.11, "r2scan_rvv10_gap_without_spin_orbit_coupling_eV": 1.64, "spin_orbit_coupling_included": true, "bare_ionisation_energy_eV": 6.26, "bare_electron_affinity_eV": 3.15}, "fit": "2 cells of CaPtO₃(110) on 3 of Si₂N₂O(110), with [1-10] along [1-10], in 75.9 Å² and 280 atoms; the film is strained by +0.9% and −1.1% in the plane and +0.2% along its normal", "values": {"valence_offset_eV": -0.16, "conduction_offset_eV": -3.7, "work_of_separation_J_per_m2": 2.15, "shortest_distance_across_A": 1.41, "interface_dipole_eV": -1.73, "alignment": "staggered (type II), with the lower conduction edge in CaPtO₃ and the higher valence edge in Si₂N₂O"}, "standard_errors": {}, "definitions": {"valence_offset_eV": "The film's valence edge less the substrate's.", "conduction_offset_eV": "The film's conduction edge less the substrate's.", "work_of_separation_J_per_m2": "The energy to part the interface into two relaxed slabs, with the film still strained.", "shortest_distance_across_A": "The shortest distance between an atom of the substrate and one of the film.", "interface_dipole_eV": "How far joining raises the film's levels against the substrate's, from where a common vacuum level puts them."}, "search": ["the learned potential PET-MAD, with D3's dispersion, relaxed 64 placings of 2 pairs of endings, and has a work of separation of 2.34 J/m² for this one", "Si₂N₂O ends, before relaxing and in one cell of its face, in SiN, O at 0.6 Å, N at 1.2 Å, Si₂ at 1.6 Å", "CaPtO₃ ends, before relaxing and in one cell of its face, in O₂, Ca at 0.4 Å, Pt₂O at 1.0 Å, O at 1.4 Å"], "other_endings": ["in the same DFT with CaPtO₃ ending in O, O at 0.8 Å, Ca at 1.1 Å, Pt₂O at 1.8 Å (the cut goes through a plane of O₂, and leaves it partly filled, with O), which ranks 0.11 J/m² behind: valence offset +0.81 eV, conduction offset −2.73 eV, dipole −0.29 eV and work of separation 2.20 J/m², with a bare ionisation energy of 6.72 eV for CaPtO₃ and O–N nearest across (its joined cell's furthest atom, of Ca, moved 1.08 Å; less sure, for a field in a slab, next to no gap in the joined cell and states deep in a bare slab's gap)"], "bonding": "shortest distance across 1.41 Å (O–N, the film's atom first); contacts within 1.17 times their covalent radii and 0.7 Å of both atoms' shortest: O–N 1.3 per nm² at 1.41 Å, O–Si 4.0 per nm² at 1.64–1.68 Å, Ca–N 2.6 per nm² at 2.23–2.71 Å, Ca–O 1.3 per nm² at 2.77 Å", "structure": {"cell_A": [[0.0, 5.217, 0.0], [-14.547, 0.0, 0.0], [0.0, 0.0, 56.0]], "symbols": "N Si O N Si Si N O Si N N Si O N Si Si N O Si N N Si O N Si Si N O Si N N Si O N Si Si N O Si N N Si O N Si Si N O Si N N Si O N Si Si N O Si N N Si O N Si Si N O Si N N Si O N Si Si N O Si N N Si O N Si Si N O Si N N Si O N Si Si N O Si N N Si O N Si Si N O Si N N Si O N Si Si N O Si N O O Ca O Pt Pt O Ca O O O O Ca O Pt Pt O Ca O O O O Ca O Pt Pt O Ca O O O O Ca O Pt Pt O Ca O O O O Ca O Pt Pt O Ca O O O O Ca O Pt Pt O Ca O O O O Ca O Pt Pt O Ca O O O O Ca O Pt Pt O Ca O O O O Ca O Pt Pt O Ca O O O O Ca O Pt Pt O Ca O O O O Ca O Pt Pt O Ca O O O O Ca O Pt Pt O Ca O O O O Ca O Pt Pt O Ca O O O O Ca O Pt Pt O Ca O O O O Ca O Pt Pt O Ca O O O O Ca O Pt Pt O Ca O O", "substrate_atoms": 120, "positions_from_the_learned_potential_A": [[-8.97, 2.26, 7.13], [-7.47, 2.62, 7.54], [-6.88, 4.1, 7.65], [-6.52, 1.46, 8.28], [-4.82, 1.68, 8.52], [-7.27, 0.01, 8.8], [-8.95, 0.19, 9.09], [-9.48, 2.77, 9.76], [-4.85, 4.31, 10.21], [-6.53, 4.71, 10.27], [-8.95, 4.51, 11.75], [-7.28, 4.88, 11.81], [-7.02, 1.17, 12.34], [-6.52, 3.77, 12.9], [-4.85, 4.01, 13.22], [-7.27, 2.33, 13.46], [-8.95, 2.56, 13.77], [-9.44, 5.16, 14.33], [-4.85, 1.45, 14.87], [-6.52, 1.84, 14.93], [-8.95, 1.61, 16.41], [-7.27, 1.99, 16.48], [-7.02, 3.5, 17.01], [-6.52, 0.89, 17.57], [-4.85, 1.12, 17.89], [-7.27, 4.66, 18.13], [-8.95, 4.89, 18.44], [-9.44, 2.27, 19.0], [-4.85, 3.78, 19.54], [-6.52, 4.15, 19.6], [-8.92, 3.85, 21.07], [-7.27, 4.25, 21.15], [-7.03, 0.56, 21.67], [-6.55, 3.16, 22.29], [-4.85, 3.42, 22.55], [-7.33, 1.67, 22.82], [-9.03, 1.81, 23.16], [-9.44, 4.32, 23.71], [-4.74, 0.87, 24.17], [-6.44, 1.16, 24.22], [-4.12, 2.26, 7.13], [-2.62, 2.62, 7.54], [-2.03, 4.1, 7.65], [-1.67, 1.46, 8.28], [-14.52, 1.68, 8.52], [-2.42, 0.01, 8.8], [-4.1, 0.19, 9.09], [-4.63, 2.77, 9.76], [-0.0, 4.31, 10.21], [-1.68, 4.71, 10.27], [-4.1, 4.51, 11.75], [-2.43, 4.88, 11.81], [-2.17, 1.17, 12.34], [-1.68, 3.77, 12.9], [-0.0, 4.01, 13.22], [-2.43, 2.33, 13.46], [-4.1, 2.56, 13.77], [-4.59, 5.16, 14.33], [-0.0, 1.45, 14.87], [-1.68, 1.84, 14.93], [-4.1, 1.61, 16.41], [-2.43, 1.99, 16.48], [-2.17, 3.5, 17.01], [-1.68, 0.89, 17.57], [-0.0, 1.12, 17.89], [-2.43, 4.66, 18.13], [-4.1, 4.89, 18.44], [-4.59, 2.27, 19.0], [-14.51, 3.78, 19.57], [-1.67, 4.15, 19.58], [-4.12, 3.93, 21.07], [-2.43, 4.37, 21.11], [-2.28, 0.72, 21.46], [-1.68, 3.31, 22.22], [-14.53, 3.47, 22.56], [-2.39, 1.79, 22.7], [-4.08, 1.99, 23.07], [-4.48, 4.58, 23.64], [-14.54, 0.93, 24.07], [-1.61, 1.29, 24.06], [-13.82, 2.26, 7.13], [-12.32, 2.62, 7.54], [-11.73, 4.1, 7.65], [-11.37, 1.46, 8.28], [-9.67, 1.68, 8.52], [-12.12, 0.01, 8.8], [-13.8, 0.19, 9.09], [-14.33, 2.77, 9.76], [-9.7, 4.31, 10.21], [-11.38, 4.71, 10.27], [-13.8, 4.51, 11.75], [-12.13, 4.88, 11.81], [-11.87, 1.17, 12.34], [-11.37, 3.77, 12.9], [-9.7, 4.01, 13.22], [-12.12, 2.33, 13.46], [-13.8, 2.56, 13.77], [-14.29, 5.16, 14.33], [-9.7, 1.45, 14.87], [-11.37, 1.84, 14.93], [-13.8, 1.61, 16.41], [-12.12, 1.99, 16.48], [-11.87, 3.5, 17.01], [-11.37, 0.89, 17.57], [-9.7, 1.12, 17.89], [-12.12, 4.66, 18.13], [-13.8, 4.89, 18.44], [-14.29, 2.27, 19.0], [-9.72, 3.78, 19.54], [-11.35, 4.22, 19.59], [-13.76, 3.94, 21.11], [-12.09, 4.63, 21.16], [-12.64, 0.99, 20.61], [-11.36, 3.13, 22.0], [-9.76, 3.25, 22.47], [-12.35, 1.76, 22.0], [-13.75, 2.0, 22.99], [-14.27, 4.55, 23.76], [-10.23, 0.55, 23.65], [-11.46, 0.4, 22.55], [-7.44, 1.55, 48.87], [-10.73, 1.55, 48.87], [-12.72, 0.41, 48.46], [-9.09, 3.7, 48.18], [-10.86, 3.03, 47.71], [-0.03, 3.03, 47.71], [-12.72, 2.35, 47.39], [-9.08, 0.58, 47.41], [-14.22, 4.9, 46.66], [-11.22, 4.91, 46.66], [-7.57, 2.6, 45.79], [-10.59, 2.6, 45.79], [-12.72, 1.35, 45.42], [-9.08, 5.06, 45.11], [-10.9, 4.29, 44.75], [-14.54, 4.28, 44.75], [-12.72, 3.49, 44.47], [-9.08, 1.86, 44.05], [-14.21, 0.75, 43.63], [-11.25, 0.76, 43.63], [-7.59, 3.56, 42.85], [-10.55, 3.55, 42.86], [-12.71, 2.39, 42.49], [-9.08, 0.83, 42.0], [-10.9, 0.03, 41.74], [-14.53, 0.03, 41.74], [-12.71, 4.44, 41.49], [-9.08, 2.88, 41.0], [-14.21, 1.71, 40.63], [-11.25, 1.72, 40.63], [-7.59, 4.52, 39.85], [-10.55, 4.52, 39.86], [-12.71, 3.35, 39.49], [-9.08, 1.79, 39.0], [-10.9, 0.99, 38.74], [-14.53, 0.99, 38.74], [-12.71, 0.19, 38.49], [-9.08, 3.85, 38.0], [-14.21, 2.68, 37.63], [-11.25, 2.68, 37.63], [-7.59, 0.27, 36.86], [-10.55, 0.26, 36.86], [-12.71, 4.32, 36.49], [-9.08, 2.75, 36.0], [-10.9, 1.96, 35.75], [-14.53, 1.95, 35.75], [-12.71, 1.16, 35.49], [-9.08, 4.81, 35.0], [-14.21, 3.64, 34.64], [-11.25, 3.65, 34.63], [-7.59, 1.23, 33.86], [-10.55, 1.23, 33.86], [-12.71, 0.07, 33.49], [-9.08, 3.72, 33.0], [-10.9, 2.92, 32.75], [-14.53, 2.92, 32.75], [-12.71, 2.12, 32.49], [-9.08, 0.56, 32.0], [-14.21, 4.61, 31.64], [-11.25, 4.61, 31.63], [-7.62, 2.2, 30.88], [-10.55, 2.2, 30.88], [-12.69, 1.06, 30.48], [-9.09, 4.67, 30.02], [-10.91, 3.91, 29.74], [-14.53, 3.84, 29.75], [-12.71, 3.1, 29.41], [-9.09, 1.48, 28.94], [-14.25, 0.28, 28.62], [-11.26, 0.46, 28.86], [-7.61, 3.18, 27.84], [-10.56, 3.22, 27.83], [-12.58, 2.0, 27.32], [-9.03, 0.32, 26.88], [-10.81, 4.75, 26.52], [-14.41, 4.73, 26.76], [-12.65, 4.03, 26.26], [-9.04, 2.52, 25.81], [-14.04, 1.16, 25.65], [-10.76, 1.06, 25.12], [-0.17, 1.55, 48.87], [-3.46, 1.55, 48.87], [-5.45, 0.41, 48.46], [-1.81, 3.7, 48.18], [-3.59, 3.03, 47.71], [-7.31, 3.03, 47.71], [-5.45, 2.35, 47.39], [-1.81, 0.58, 47.41], [-6.95, 4.9, 46.66], [-3.95, 4.91, 46.66], [-0.29, 2.6, 45.79], [-3.32, 2.6, 45.79], [-5.45, 1.35, 45.42], [-1.81, 5.06, 45.11], [-3.62, 4.29, 44.75], [-7.26, 4.28, 44.75], [-5.44, 3.49, 44.47], [-1.81, 1.86, 44.05], [-6.94, 0.75, 43.63], [-3.97, 0.76, 43.63], [-0.31, 3.56, 42.85], [-3.27, 3.55, 42.86], [-5.44, 2.39, 42.49], [-1.81, 0.83, 42.0], [-3.62, 0.03, 41.74], [-7.26, 0.03, 41.74], [-5.44, 4.44, 41.49], [-1.8, 2.88, 41.0], [-6.94, 1.71, 40.63], [-3.97, 1.72, 40.63], [-0.31, 4.52, 39.85], [-3.27, 4.52, 39.86], [-5.44, 3.35, 39.49], [-1.81, 1.79, 39.0], [-3.62, 0.99, 38.74], [-7.26, 0.99, 38.74], [-5.44, 0.19, 38.49], [-1.8, 3.85, 38.0], [-6.94, 2.68, 37.63], [-3.97, 2.68, 37.63], [-0.31, 0.27, 36.86], [-3.27, 0.26, 36.86], [-5.44, 4.32, 36.49], [-1.81, 2.75, 36.0], [-3.62, 1.96, 35.75], [-7.26, 1.95, 35.75], [-5.44, 1.16, 35.49], [-1.8, 4.81, 35.0], [-6.94, 3.64, 34.64], [-3.97, 3.65, 34.63], [-0.31, 1.23, 33.86], [-3.27, 1.23, 33.86], [-5.44, 0.07, 33.49], [-1.81, 3.72, 33.0], [-3.62, 2.92, 32.75], [-7.26, 2.92, 32.75], [-5.44, 2.12, 32.49], [-1.8, 0.56, 32.0], [-6.94, 4.61, 31.64], [-3.97, 4.61, 31.63], [-0.32, 2.17, 30.86], [-3.29, 2.17, 30.87], [-5.47, 1.05, 30.5], [-1.81, 4.61, 30.05], [-3.63, 3.85, 29.78], [-7.27, 3.9, 29.75], [-5.46, 3.11, 29.47], [-1.81, 1.43, 28.99], [-6.92, 0.46, 28.89], [-3.93, 0.32, 28.72], [-0.28, 3.05, 27.87], [-3.32, 3.05, 27.92], [-5.57, 1.98, 27.44], [-1.8, 0.25, 26.99], [-3.71, 4.69, 26.78], [-7.26, 4.72, 26.56], [-5.46, 3.96, 26.28], [-1.95, 2.29, 26.04], [-7.04, 1.23, 25.5], [-4.14, 1.13, 25.67]], "relaxed_positions_A": [[-8.97, 2.26, 7.13], [-7.47, 2.62, 7.54], [-6.88, 4.1, 7.65], [-6.52, 1.46, 8.28], [-4.82, 1.68, 8.52], [-7.27, 0.01, 8.8], [-8.95, 0.19, 9.09], [-9.48, 2.77, 9.76], [-4.85, 4.31, 10.21], [-6.53, 4.71, 10.27], [-8.95, 4.51, 11.75], [-7.28, 4.88, 11.81], [-7.02, 1.17, 12.34], [-6.52, 3.77, 12.9], [-4.85, 4.01, 13.22], [-7.27, 2.33, 13.46], [-8.95, 2.56, 13.77], [-9.44, 5.16, 14.33], [-4.85, 1.45, 14.87], [-6.52, 1.84, 14.93], [-8.95, 1.61, 16.41], [-7.27, 1.99, 16.48], [-7.02, 3.5, 17.01], [-6.52, 0.89, 17.57], [-4.85, 1.12, 17.89], [-7.27, 4.66, 18.13], [-8.95, 4.89, 18.44], [-9.44, 2.27, 19.0], [-4.85, 3.78, 19.53], [-6.53, 4.15, 19.62], [-8.93, 3.85, 21.08], [-7.28, 4.25, 21.16], [-7.03, 0.54, 21.73], [-6.56, 3.15, 22.31], [-4.85, 3.42, 22.55], [-7.33, 1.67, 22.84], [-9.03, 1.81, 23.19], [-9.45, 4.32, 23.74], [-4.73, 0.87, 24.18], [-6.45, 1.17, 24.27], [-4.12, 2.26, 7.13], [-2.62, 2.62, 7.54], [-2.03, 4.1, 7.65], [-1.67, 1.46, 8.28], [-14.52, 1.68, 8.52], [-2.42, 0.01, 8.8], [-4.1, 0.19, 9.09], [-4.63, 2.77, 9.76], [-0.0, 4.31, 10.21], [-1.68, 4.71, 10.27], [-4.1, 4.51, 11.75], [-2.43, 4.88, 11.81], [-2.17, 1.17, 12.34], [-1.68, 3.77, 12.9], [-0.0, 4.01, 13.22], [-2.43, 2.33, 13.46], [-4.1, 2.56, 13.77], [-4.59, 5.16, 14.33], [-0.0, 1.45, 14.87], [-1.68, 1.84, 14.93], [-4.1, 1.61, 16.41], [-2.43, 1.99, 16.48], [-2.17, 3.5, 17.01], [-1.68, 0.89, 17.57], [-0.0, 1.12, 17.89], [-2.43, 4.66, 18.13], [-4.1, 4.89, 18.44], [-4.59, 2.27, 19.0], [-14.53, 3.78, 19.55], [-1.68, 4.15, 19.59], [-4.13, 3.94, 21.08], [-2.44, 4.37, 21.1], [-2.26, 0.73, 21.47], [-1.69, 3.32, 22.24], [-14.54, 3.48, 22.56], [-2.39, 1.79, 22.69], [-4.08, 1.99, 23.07], [-4.51, 4.57, 23.68], [-14.55, 0.93, 24.09], [-1.63, 1.27, 24.07], [-13.82, 2.26, 7.13], [-12.32, 2.62, 7.54], [-11.73, 4.1, 7.65], [-11.37, 1.46, 8.28], [-9.67, 1.68, 8.52], [-12.12, 0.01, 8.8], [-13.8, 0.19, 9.09], [-14.33, 2.77, 9.76], [-9.7, 4.31, 10.21], [-11.38, 4.71, 10.27], [-13.8, 4.51, 11.75], [-12.13, 4.88, 11.81], [-11.87, 1.17, 12.34], [-11.37, 3.77, 12.9], [-9.7, 4.01, 13.22], [-12.12, 2.33, 13.46], [-13.8, 2.56, 13.77], [-14.29, 5.16, 14.33], [-9.7, 1.45, 14.87], [-11.37, 1.84, 14.93], [-13.8, 1.61, 16.41], [-12.12, 1.99, 16.48], [-11.87, 3.5, 17.01], [-11.37, 0.89, 17.57], [-9.7, 1.12, 17.89], [-12.12, 4.66, 18.13], [-13.8, 4.89, 18.44], [-14.29, 2.27, 19.0], [-9.72, 3.78, 19.53], [-11.35, 4.23, 19.62], [-13.77, 3.94, 21.11], [-12.1, 4.64, 21.16], [-12.69, 1.0, 20.66], [-11.37, 3.13, 22.03], [-9.75, 3.26, 22.47], [-12.36, 1.76, 22.04], [-13.75, 2.02, 23.03], [-14.24, 4.56, 23.77], [-10.23, 0.56, 23.66], [-11.47, 0.39, 22.57], [-7.47, 1.57, 48.84], [-10.76, 1.56, 48.83], [-12.75, 0.42, 48.42], [-9.12, 3.72, 48.14], [-10.9, 3.05, 47.67], [-0.06, 3.05, 47.67], [-12.75, 2.36, 47.35], [-9.11, 0.6, 47.37], [-14.25, 4.92, 46.62], [-11.25, 4.92, 46.62], [-7.6, 2.62, 45.75], [-10.62, 2.62, 45.75], [-12.75, 1.36, 45.38], [-9.11, 5.08, 45.07], [-10.93, 4.3, 44.71], [-14.57, 4.3, 44.71], [-12.75, 3.51, 44.43], [-9.11, 1.87, 44.01], [-14.24, 0.77, 43.59], [-11.28, 0.77, 43.59], [-7.62, 3.58, 42.81], [-10.58, 3.57, 42.82], [-12.74, 2.41, 42.45], [-9.11, 0.84, 41.96], [-10.93, 0.04, 41.7], [-14.56, 0.04, 41.7], [-12.74, 4.46, 41.45], [-9.11, 2.9, 40.96], [-14.24, 1.73, 40.59], [-11.28, 1.74, 40.59], [-7.62, 4.54, 39.82], [-10.58, 4.54, 39.82], [-12.74, 3.37, 39.45], [-9.11, 1.81, 38.96], [-10.93, 1.01, 38.71], [-14.56, 1.01, 38.71], [-12.74, 0.21, 38.45], [-9.11, 3.86, 37.96], [-14.24, 2.69, 37.6], [-11.28, 2.7, 37.59], [-7.62, 0.29, 36.82], [-10.58, 0.28, 36.82], [-12.74, 4.34, 36.45], [-9.11, 2.77, 35.96], [-10.93, 1.97, 35.71], [-14.56, 1.97, 35.71], [-12.74, 1.17, 35.45], [-9.11, 4.83, 34.96], [-14.24, 3.66, 34.6], [-11.28, 3.66, 34.59], [-7.62, 1.25, 33.82], [-10.58, 1.25, 33.82], [-12.74, 0.08, 33.45], [-9.11, 3.74, 32.96], [-10.93, 2.94, 32.71], [-14.56, 2.94, 32.71], [-12.74, 2.14, 32.45], [-9.11, 0.57, 31.96], [-14.24, 4.62, 31.6], [-11.28, 4.63, 31.59], [-7.65, 2.21, 30.83], [-10.56, 2.22, 30.84], [-12.73, 1.07, 30.46], [-9.12, 4.69, 29.98], [-10.93, 3.92, 29.71], [-14.56, 3.85, 29.72], [-12.74, 3.11, 29.39], [-9.15, 1.5, 28.92], [-14.27, 0.3, 28.61], [-11.3, 0.46, 28.82], [-7.62, 3.14, 27.81], [-10.58, 3.21, 27.81], [-12.61, 2.0, 27.34], [-9.05, 0.32, 26.87], [-10.83, 4.76, 26.52], [-14.44, 4.73, 26.74], [-12.65, 4.05, 26.29], [-9.07, 2.52, 25.81], [-14.05, 1.18, 25.67], [-10.78, 1.07, 25.13], [-0.2, 1.57, 48.84], [-3.49, 1.56, 48.83], [-5.48, 0.42, 48.42], [-1.84, 3.72, 48.14], [-3.62, 3.05, 47.67], [-7.34, 3.05, 47.67], [-5.48, 2.36, 47.35], [-1.84, 0.6, 47.37], [-6.98, 4.92, 46.62], [-3.98, 4.92, 46.62], [-0.32, 2.62, 45.75], [-3.35, 2.62, 45.75], [-5.48, 1.36, 45.38], [-1.84, 5.08, 45.07], [-3.66, 4.3, 44.71], [-7.29, 4.3, 44.71], [-5.47, 3.51, 44.43], [-1.84, 1.87, 44.01], [-6.97, 0.77, 43.59], [-4.0, 0.77, 43.59], [-0.34, 3.58, 42.81], [-3.3, 3.57, 42.82], [-5.47, 2.41, 42.45], [-1.84, 0.84, 41.96], [-3.65, 0.04, 41.7], [-7.29, 0.04, 41.7], [-5.47, 4.46, 41.45], [-1.84, 2.9, 40.96], [-6.97, 1.73, 40.59], [-4.0, 1.74, 40.59], [-0.34, 4.54, 39.82], [-3.3, 4.54, 39.82], [-5.47, 3.37, 39.45], [-1.84, 1.81, 38.96], [-3.65, 1.01, 38.71], [-7.29, 1.01, 38.71], [-5.47, 0.21, 38.45], [-1.84, 3.86, 37.96], [-6.97, 2.69, 37.6], [-4.0, 2.7, 37.59], [-0.34, 0.29, 36.82], [-3.3, 0.28, 36.82], [-5.47, 4.34, 36.45], [-1.84, 2.77, 35.96], [-3.65, 1.97, 35.71], [-7.29, 1.97, 35.71], [-5.47, 1.17, 35.45], [-1.84, 4.83, 34.96], [-6.97, 3.66, 34.6], [-4.0, 3.66, 34.59], [-0.34, 1.25, 33.82], [-3.3, 1.25, 33.82], [-5.47, 0.08, 33.45], [-1.84, 3.74, 32.96], [-3.65, 2.94, 32.71], [-7.29, 2.94, 32.71], [-5.47, 2.14, 32.45], [-1.84, 0.57, 31.96], [-6.97, 4.62, 31.6], [-4.0, 4.63, 31.59], [-0.36, 2.19, 30.83], [-3.3, 2.19, 30.85], [-5.49, 1.06, 30.47], [-1.83, 4.64, 30.0], [-3.66, 3.87, 29.74], [-7.3, 3.9, 29.71], [-5.48, 3.12, 29.44], [-1.85, 1.46, 28.97], [-6.98, 0.41, 28.75], [-3.98, 0.38, 28.77], [-0.3, 3.05, 27.84], [-3.31, 3.06, 27.89], [-5.5, 1.97, 27.45], [-1.8, 0.21, 26.98], [-3.67, 4.67, 26.73], [-7.22, 4.78, 26.62], [-5.46, 4.0, 26.35], [-1.94, 2.3, 26.03], [-6.98, 1.32, 25.57], [-4.13, 1.13, 25.68]], "largest_force_eV_per_A": 0.105}, "notes_on_the_results": {"warnings": ["Alone, the slab of CaPtO₃ has states deep in its gap, as a face that isn't fully reconstructed does. Its bare levels, the dipole and the work may therefore be far from a real surface's, and so may the line-up where the crystals hardly bond.", "The joined cell has next to no gap in r²SCAN, so the offsets depend on how the states there are filled.", "The joined cell has rearranged, moving an atom of N in Si₂N₂O by 1.9 Å, and another search could end elsewhere."]}, "run_times": ["structure search with the learned potential PET-MAD and D3 (280 atoms): 1,483 s on 16 vCPUs (AMD EPYC).", "r²SCAN+rVV10 potentials and edges of a bulk crystal in our DFT code, 2 runs (10 atoms): 5 to 12 s each on 16 vCPUs (AMD EPYC).", "HSE06 band edges of a bulk crystal in our DFT code, 2 runs (10 atoms): 6 to 7 s each on 16 vCPUs (AMD EPYC).", "r²SCAN+rVV10 relaxation of a slab in our DFT code, 5 runs (120 to 280 atoms): 107 to 3,133 s each on 16 vCPUs (AMD EPYC).", "r²SCAN+rVV10 single point of a slab in our DFT code, 5 runs (120 to 280 atoms): 34 to 548 s each on 16 vCPUs (AMD EPYC)."]}